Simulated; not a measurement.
{"reaction": "MoCl5 + B(OH)(OSiH3)2 → Mo(OB(OSiH3)2)Cl4 + HCl", "site": "B(OH)(OSiH3)2 stands for boron's hydroxyl. The surface is silica.", "what": "Exchange. It breaks Mo–Cl and H–O, and makes Mo–O and H–Cl.", "about": "In area-selective deposition, unwanted growth often starts at a few sites or flaws of the surface that should stay bare. This is one first reaction at such a site, of a precursor, a fragment of one, an inhibitor, a co-reactant or a by-product. The second reactant is a small molecule that stands for one site of a surface, and its other groups only cap the bonds that would go on into the solid. It's free in the gas, so it lacks the solid's stiffness, crowding and neighbouring sites, and a cap that bends round and binds can set a value or a trend. Each molecule is taken as a monomer, though some dimerise, as many of Al's do. The entropies and rates are those of two free molecules, so they don't give a chance of sticking to a surface. The reaction was listed by rule, so the same pair may react faster in another way, and its molecules may never have been made. A complex may be held by a cap, and needn't be the lowest. Formulas show which atoms were joined at the start, and no multiple bonds.", "method": {"program": "PySCF 2.15.1, in Gaussian basis sets with density fitting. Elements beyond Kr have scalar-relativistic core potentials, and lighter ones no relativity.", "search": "The learned potential OrbMol-v2 searched each molecule's shapes, conformers and spins. It sought the path from random guesses with the bonds half made, and by drawing the free molecules together, and followed each saddle down on both sides. Isomers of one complex are taken to interconvert freely.", "structures": "The lowest few forms of each molecule and the lowest path's saddles were relaxed in ωB97X-D3(BJ), in def2-TZVP with def2-SVP on C and H. So were that path's intermediates, and the reactants' complex and the deepest one where the potential binds them by over 34 kJ/mol, in one whole spin. That functional also gave the harmonic vibrations (by finite differences), the dipoles, the Mayer bond orders and the Hirshfeld charges, whose free atoms are spherical, spin-restricted Hartree–Fock ones.", "energies": "Single points on those structures in def2-TZVPD, with no counterpoise correction. ωB97M-V is the main method, and each molecule has the spin that is lowest in it. Open shells are unrestricted, and so is a singlet saddle, pair's complex or molecule with a partly filled d shell, where ωB97X-D3(BJ) finds that lower. Those states were tested for stability only in that functional, from which the others start. The d⁰ molecules of Cr, Ru and Os were tested too, unless a doubt says otherwise, but are taken as open shells only where all four functionals prefer that by 8 kJ/mol or more, since exact exchange favours it. Other singlet molecules are restricted and untested. r²SCAN has no exact exchange, and usually puts barriers too low. Spin–orbit coupling is left out, but for the levels of free O, OH and halogen atoms, which are from separate first-order PBE0 runs in our DFT code.", "thermal_terms": "Ideal gases at 1 bar, of rigid rotors with unscaled harmonic vibrations, each in one conformer. The entropy of modes under about 100 cm⁻¹ is damped by Grimme's formula. All the methods share these terms.", "rates": "Transition-state theory from the free reactants over each saddle, with Eckart's tunnelling. That is in series with their meeting, as hard spheres 5 Å across, and with the products' parting, by detailed balance with such a meeting (or for a single product, with its falling apart at kT/h). They're forward rates, in the limit of high pressure, with any complex in a steady state. An error of 10 kJ/mol changes one eightfold at 300 °C. The shared entropies' error can be tenfold too, and isn't in the spread."}, "known_errors": ["Against measurements on small molecules, ωB97M-V missed three of our five marks. Its reaction enthalpies are off by 7 kJ/mol on average (8%) in 27 cases with no transition metal, which passed, and by 20 (24%) in 14 with one, which missed. Its 16 rates of abstraction are off threefold on average, which passed. Its 12 other rates are off twentyfold, and their changes between like cases by 106%, which missed. The worst are its only two of transition metals: Ti(NMe2)4 with NH3 is ten million times too slow, for no known reason, and Fe(CO)4 with H2, which changes spin, 20,000 times too fast. Its 20 activation energies are off by 7 kJ/mol (42%), which missed. In that order CCSD(T), which lacks that Ti case, is off by 6%, 16%, elevenfold, eightfold and 21%. Four more cases have no calculated rate. Nearly all the rates are of silanes and germanes, and none is of Mo, W, Ru, Rh or Ir, nor of an exchange between centres, a silylation, an addition to an oxo or a transfer of O.", "In 47 random cases with a rate, most of them small, a separate search from other random starts gave one over ten times higher in 1 (2%), by 300,000 times, and over ten times lower in 2.", "DFT refines only the potential's lowest saddle for a stage, unless that fails. ", "No site's model was checked against a measurement on a surface. So a small difference between two sites may be chance."], "molecules": {"MoCl5": {"spin": "doublet", "reacting_bonds": ["Mo–Cl 2.28 Å, order 1.13"], "charges_e": ["Mo +0.65"], "dipole_D": 1.23, "symmetry_number": 2}, "B(OH)(OSiH3)2": {"spin": "singlet", "reacting_bonds": ["H–O 0.96 Å, order 0.91"], "dipole_D": 0.68, "symmetry_number": 1}, "Mo(OB(OSiH3)2)Cl4": {"spin": "doublet", "reacting_bonds": ["Mo–O 1.77 Å, order 1.15"], "charges_e": ["Mo +0.74"], "dipole_D": 2.48, "symmetry_number": 1}, "HCl": {"spin": "singlet", "reacting_bonds": ["H–Cl 1.28 Å, order 0.99"], "dipole_D": 1.26, "symmetry_number": 1}}, "reaction_enthalpy_at_298_K_kJ_mol": {"ωB97M-V": -19.8, "PW6B95-D3(BJ)": -13.2, "PBE0-D3(BJ)": -9.3, "r²SCAN-D4": -7.0, "range": "12.8 kJ/mol, 104% of their mean size", "signs": "agree"}, "of_which_zero_point_kJ_mol": -11.7, "reaction_entropy_at_298_K_J_mol_K": -37.2, "ωB97M-V_reaction_free_energy_at_1_bar_kJ_mol": {"100 °C": -5.3, "200 °C": -0.8, "300 °C": 3.7, "400 °C": 8.2}, "paths": [{"whole_spin": "doublet", "tries": 224, "path": "The lowest found. A lower one may exist.", "stages": [{"saddle_between": "the reactants' complex and the products' complex, by descents on the potential, whose saddle is like this one", "imaginary_mode_cm-1": "842i", "enthalpy_over_the_free_reactants_at_298_K_kJ_mol": {"ωB97M-V": 22.9, "PW6B95-D3(BJ)": 25.2, "PBE0-D3(BJ)": 20.5, "r²SCAN-D4": 14.6, "range": "10.6 kJ/mol, 51% of their mean size", "signs": "agree"}, "of_which_zero_point_kJ_mol": -12.3, "entropy_at_298_K_J_mol_K": -188.5, "parting": ["Mo–Cl 2.66 Å, order 0.55", "H–O 1.33 Å, order 0.25"], "forming": ["Mo–O 1.98 Å, order 0.65", "H–Cl 1.45 Å, order 0.65"], "charge_on_the_first_reactants_atoms_e": 0.07, "spin_on_them": 0.99, "structure_Å": "Mo 0.00 0.00 0.00; Cl 0.40 1.35 1.78; Cl 1.19 -1.70 0.73; Cl -2.03 -0.44 0.76; Cl 2.33 0.78 -1.01; Cl -0.52 -1.02 -2.01; O -0.15 1.67 -1.05; H 1.16 1.60 -1.26; B -1.10 1.89 -2.07; O -0.71 2.26 -3.31; Si 0.72 2.32 -4.17; H 0.43 3.07 -5.41; H 1.17 0.94 -4.47; H 1.74 3.03 -3.36; O -2.40 1.76 -1.74; Si -3.73 1.73 -2.74; H -3.95 3.07 -3.33; H -4.88 1.35 -1.89; H -3.53 0.73 -3.81"}], "lowest_complexes_found": [{"what": "the reactants' complex", "enthalpy_over_the_free_reactants_at_298_K_kJ_mol": {"ωB97M-V": -45.9, "PW6B95-D3(BJ)": -48.0, "PBE0-D3(BJ)": -43.1, "r²SCAN-D4": -44.1, "range": "4.9 kJ/mol, 11% of their mean size", "signs": "agree"}, "entropy_at_298_K_J_mol_K": -178.1, "parting": ["Mo–Cl 2.27 Å, order 1.16", "H–O 0.97 Å, order 0.87"], "forming": ["Mo–O 2.27 Å, order 0.20", "H–Cl 2.88 Å, order 0.00"], "charge_on_the_first_reactants_atoms_e": -0.1, "spin_on_them": 0.98}]}], "rates": {"°C": [100, 200, 300, 400], "log10_rate_constant_cm3_per_molecule_and_s": {"ωB97M-V": [-19.4, -18.7, -18.2, -17.8], "PW6B95-D3(BJ)": [-19.7, -18.9, -18.4, -18.0], "PBE0-D3(BJ)": [-19.0, -18.4, -18.0, -17.7], "r²SCAN-D4": [-18.2, -17.8, -17.5, -17.2], "range": [1.5, 1.1, 0.9, 0.8]}, "ωB97M-V_log10_chance_per_collision": [-9.8, -9.1, -8.7, -8.4], "ωB97M-V_limited_at_300_°C_by": "a saddle", "ωB97M-V_tunnelling_factor_at_the_highest_saddle": [1.6, 1.3, 1.2, 1.2]}, "run_times": ["search over shapes, conformers and spins, with the learned potential OrbMol-v2, 4 runs (2 to 17 atoms): 10 to 82 s each on 4 vCPUs (AMD EPYC, Intel Xeon).", "ωB97X-D3(BJ) relaxations and vibrations, and single points in four functionals, in PySCF, 2 runs (6 to 17 atoms): 1,621 to 8,957 s each on 16 vCPUs (AMD EPYC, Intel Xeon).", "ωB97X-D3(BJ) relaxations and vibrations, and single points in four functionals, in PySCF (13 atoms): 347 s on 8 vCPUs (AMD EPYC).", "ωB97X-D3(BJ) relaxations and vibrations, and single points in four functionals, in PySCF (2 atoms): 8 s on 4 vCPUs (AMD EPYC).", "search for a reaction's path, with the learned potential OrbMol-v2, 2 runs (19 atoms): 347 to 555 s each on 16 vCPUs (AMD EPYC, Intel Xeon).", "ωB97X-D3(BJ) saddle search and vibrations, and single points in four functionals, in PySCF (19 atoms): 3,333 s on 32 vCPUs (AMD EPYC).", "ωB97X-D3(BJ) relaxation of a complex, its vibrations, and single points in four functionals, in PySCF (19 atoms): 7,661 s on 32 vCPUs (Intel Xeon)."]}